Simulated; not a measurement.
{"formula": "RaBeSiO4", "space_group": "Cm", "property": "effective masses", "method": {"name": "r²SCAN without spin–orbit coupling or phonons, as the bare bands' conductivity masses, averaged over each edge's carriers at 300 K", "program": "The DFT code and BoltzTraP2 26.3.1", "known_error": "In our tests against HSE06 with spin–orbit coupling, r²SCAN's mean masses were 8% off for the electrons of 12 semiconductors and 13% off for the holes of nine, which were mostly too light."}, "notes": ["A carrier's mass is the harmonic mean over directions.", "The distance to the next band is the least at one k-point, among the states within 0.1 eV of the edge.", "The remaining notes are on the crystal's structure and ground state.", "Nearly all the compounds of Ra from which the hull is built are copies of like elements' compounds, so a missing competing phase is likelier than usual.", "The gap in r²SCAN is typically 20 to 30% too narrow, by our tests."], "structure": {"cell": {"a": 8.992, "b": 5.27, "c": 5.156, "beta": 124.77}, "sites": [["Ra", "2a", 0, 0, 0], ["Be", "2a", 0.2619, 0, 0.7616], ["Si", "2a", 0.5114, 0, 0.5111], ["O", "2a", 0.3502, 0, 0.1369], ["O", "2a", 0.4259, 0, 0.7161], ["O", "4b", 0.1368, 0.2494, 0.5981]], "relaxed_in": "r²SCAN", "starting_structure": "a guess, made by putting other elements into another crystal's structure, with its cell estimated from like compounds, by learned potentials and a fit to DFT's volumes"}, "values": {"electron_mass_mₑ": 0.44, "electron_masses_by_direction_mₑ": {"at 6° from c": 0.42, "at 6° from the normal to the bc plane": 0.45, "along b": 0.46}, "electron_density_of_states_mass_mₑ": 0.44, "effective_density_of_conduction_states_at_300_K_per_cm3": 7.2e+18, "conduction_bottom_at": "Γ", "distance_to_the_next_conduction_band_eV": 3.18, "hole_mass_mₑ": 2.0, "hole_masses_by_direction_mₑ": {"along b": 1.1, "at 11° from the normal to the bc plane": 2.2, "at 11° from c": 6.1}, "hole_density_of_states_mass_mₑ": 5.6, "effective_density_of_valence_states_at_300_K_per_cm3": 3.4e+20, "valence_top_at": "Γ", "distance_to_the_next_valence_band_eV": 0.04}, "ground_state": {"method": "r²SCAN", "program": "dft", "energy_above_hull_meV_per_atom": 0, "magnetic_order": "none"}, "run_times": {"this_property": ["r²SCAN single point with band energies, 4 runs (7 atoms, 105 k-points): from 10 s (bands at 1 k-point) to 40 s (bands at 281 k-points) on 4 vCPUs (Intel Xeon), summing to 93 s.", "r²SCAN single point with band energies, 2 runs (7 atoms, 105 k-points, bands at 320 k-points): 5 to 13 s each on 16 vCPUs.", "BoltzTraP2, band interpolation and Boltzmann transport (7 atoms, 4 bands, 661 irreducible k-points): 8 s on 4 vCPUs (AMD EPYC).", "Together these used 12 vCPU-minutes."]}}